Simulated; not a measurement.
{"formula": "Ta5Ni4As4", "space_group": "I4/m", "property": "Bader charges", "method": {"name": "r²SCAN, with Bader's analysis of the density", "program": "our DFT code", "known_error": "In our tests on over 100 crystals, our DFT code's and VASP's mean charges of an element differed by 0.01 e in the median, and by about 0.3 e at most, in perchlorates, where our DFT code's match a calculation with all the electrons."}, "notes": ["Sites are numbered by element in the order of the structure's list, and are given only where an element's atoms differ by 0.05 e or more.", "A Bader charge is not an oxidation state: in a salt it's usually smaller, and in an alloy it also counts how the atoms share the space.", "Our own script averages the atoms' charges, and gives any maximum of the density on a bond between two like atoms of a non-metal or metalloid to those atoms.", "Electrons between the atoms, as in an electride, count as an atom's unless the density has a maximum there.", "The values leave out spin–orbit coupling."], "structure": {"cell": {"a": 10.121, "c": 3.641}, "sites": [["Ta", "2a", 0, 0, 0], ["Ta", "8h", 0.3059, 0.3704, 0], ["Ni", "8h", 0.1086, 0.5851, 0], ["As", "8h", 0.0573, 0.2588, 0]], "relaxed_in": "r²SCAN", "starting_structure": "a guess, made by putting other elements into another crystal's structure, and relaxing or resizing it with learned potentials"}, "values": {"mean_charges_e": {"Ta": 1.0, "Ni": -0.15, "As": -1.11}, "charges_of_unlike_sites_e": {"Ta1": 0.68, "Ta2": 1.09}, "mean_basin_volumes_Å3": {"Ta": 14.8, "Ni": 11.5, "As": 16.6}}, "ground_state": {"method": "r²SCAN", "program": "our DFT code", "energy_above_hull_meV_per_atom": 50, "magnetic_order": "none"}, "run_times": {"this_property": ["Our DFT code, r²SCAN single point with Bader charges (13 atoms, 648 k-points): 16 s on 16 vCPUs (AMD EPYC)."]}}